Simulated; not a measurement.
{"material": "Fd-3m MgAl₂O₄(100) on I4/mmm Sr₃Ti₂O₇(001)", "family": "junctions of semiconductors and insulators", "design": {"substrate": "Sr3Ti2O7", "film": "MgAl2O4", "fit": 1}, "method": "One abrupt interface between two stoichiometric slabs in vacuum, at 0 K, with the film strained to the substrate. Indices are on the axes of each space group's standard setting. Each crystal was relaxed beforehand in r²SCAN+rVV10 in VASP. The learned potential PET-MAD ranked its faces and endings, and with D3 chose the arrangement, and but for magnetic metals and some other magnets set the film's thinning and inner displacements and each slab's far face, which DFT holds as they are. r²SCAN+rVV10 in our DFT code (PAW, 480 eV, dipole correction) relaxed up to 6 Å on each side of the interface, and the same atoms of each slab alone, for up to three pairs of endings. The values are those of the pair with the highest work of separation less the cost of its two cuts, which is the potential's less what the bare slabs gain in DFT. That pair's bare film is then compared, by its shape, with a table, made once beforehand, of the substrates that this library's calculations relaxed for the same cut of its face. Here the most like of them lies clearly above the lowest in a cell that tiles this one, of those with no more paired anions. So the film is also started from that lowest slab, strained to fit, and relaxed and run in the same way as the search's. It ends 0.77 J/m² lower, so the work of separation, the film's bare levels and the dipole are that film's. The field that carries the film's band edges to the interface in the joined cell is still fitted with the search's own film. Band edges are those of the unstrained bulk crystals in HSE06, plus any spin–orbit shift, lined up by the atoms' potentials in each slab's middle, and followed to the interface along any field there. The spin–orbit shifts of Sr₃Ti₂O₇ are from r²SCAN in VASP.", "check_against_measurements": {"summary": "The valence offsets were compared with published measurements on 103 pairs, whatever face was measured, and the conduction offsets on 40, many of them derived from measured gaps. They were 0.91 and 0.93 eV off (root mean square). Half of the valence offsets were within 0.38 eV, but 19 missed by over 1 eV, and the worst by 3.9 eV. Sorted afterwards, those with a face that is said to be made neutral by a partly filled plane, or with a warning of a field, did no better than predicting no change, and those with a gap of over 6 eV were about 1.2 eV off. The work and the dipole are unchecked. About a fifth of the library was added after this comparison: most of its magnets, ordered alloys and semimetals, every crystal of over 24 atoms, and those with Pr, Nd or a noble gas.", "properties": {"valence offset": {"bar": "missed, with a mean error in a change of 0.92 eV, against a bar of 0.35 and 1.76 for predicting no change", "least_change_taken_as_resolved": "0.95 eV"}, "conduction offset": {"bar": "missed, with a mean error in a change of 0.70 eV, against a bar of 0.35 and 1.42 for predicting no change", "least_change_taken_as_resolved": "0.95 eV"}}}, "known_limit": "Our DFT code often warns that a k-mesh, which is shifted off Γ, lacks the crystal's symmetry. For 107 bulk crystals with that warning, the HSE06 gaps were within 0.1 eV of VASP's. Its effect on the slabs is untested.", "warnings": ["Nothing tests how far the two crystals would react in time, or whether this interface could be grown. Other faces, endings or oxygen contents can give very different values."], "caution": "Some of these results are doubtful; see the notes after them.", "substrate": {"formula": "Sr3Ti2O7", "space_group": "I4/mmm", "lattice_lengths_A": [3.896, 3.896, 20.329], "face": "(001)", "cells_in_the_ending": 1, "outer_planes_before_relaxing": "SrO, TiO₂ at 2.0 Å", "on_the_relaxed_bare_face": "each element's outermost atom lies at a depth of 0.0 Å for O, 0.2 Å for Sr and 1.9 Å for Ti", "hse06_gap_eV": 3.45, "r2scan_rvv10_gap_without_spin_orbit_coupling_eV": 2.35, "spin_orbit_coupling_included": true, "bare_ionisation_energy_eV": 4.75, "bare_electron_affinity_eV": 1.3}, "film": {"formula": "MgAl2O4", "space_group": "Fd-3m", "lattice_lengths_A": [8.062, 8.062, 8.062], "face": "(100)", "cells_in_the_ending": 1, "outer_planes_before_relaxing": "AlO₂, Mg at 1.1 Å, Al₂O₄ at 2.1 Å (the cut goes through a plane of Al₂O₄, and leaves it partly filled, with AlO₂)", "on_the_relaxed_bare_face": "each element's outermost atom lies at a depth of 0.0 Å for O, 1.0 Å for Al and 1.2 Å for Mg", "note": "The lattice lengths are the unstrained crystal's, and the bare levels the strained film's.", "hse06_gap_eV": 7.27, "r2scan_rvv10_gap_without_spin_orbit_coupling_eV": 6.22, "spin_orbit_coupling_included": false, "bare_ionisation_energy_eV": 9.16, "bare_electron_affinity_eV": 1.89}, "fit": "1 cell of MgAl₂O₄(100) on 2 of Sr₃Ti₂O₇(001), with [01-1] along [1-10], in 30.4 Å² and 111 atoms; the film is strained by −3.3% and −3.3% in the plane and +3.6% along its normal", "values": {"valence_offset_eV": null, "conduction_offset_eV": null, "work_of_separation_J_per_m2": null, "shortest_distance_across_A": null, "interface_dipole_eV": null, "alignment": null}, "standard_errors": {}, "definitions": {"valence_offset_eV": "The film's valence edge less the substrate's.", "conduction_offset_eV": "The film's conduction edge less the substrate's.", "work_of_separation_J_per_m2": "The energy to part the interface into two relaxed slabs, with the film still strained.", "shortest_distance_across_A": "The shortest distance between an atom of the substrate and one of the film.", "interface_dipole_eV": "How far joining raises the film's levels against the substrate's, from where a common vacuum level puts them."}, "search": ["Sr₃Ti₂O₇ ends, before relaxing and in one cell of its face, in SrO, TiO₂ at 2.0 Å", "MgAl₂O₄ ends, before relaxing and in one cell of its face, in AlO₂, Mg at 1.1 Å, Al₂O₄ at 2.1 Å (the cut goes through a plane of Al₂O₄, and leaves it partly filled, with AlO₂)"], "other_endings": [], "bonding": null, "structure": {"cell_A": [[3.896, 3.896, 0.0], [-3.896, 3.896, 0.0], [0.0, 0.0, 53.76]], "symbols": "O Sr Ti O O Sr O O O Ti Sr O O Sr Ti O O Sr O O O Ti Sr O O Sr Ti O O Sr O O O Ti Sr O O Sr Ti O O Sr O O O Ti Sr O O Al O Mg O O Al Al O O Mg O O Al Al O O Mg O O Al Al O O Mg O O Al Al O O Mg O O Al Al O O Mg O O Al Al O O Mg O O Al Al O O Mg O O Al Al O O Mg O Al O", "substrate_atoms": 48, "positions_from_the_learned_potential_A": [[3.89, 3.89, 7.33], [-1.94, 5.85, 7.53], [-3.89, 3.9, 9.24], [-0.0, 5.84, 9.28], [1.95, 3.89, 9.28], [-1.94, 5.85, 11.26], [3.89, 3.89, 11.24], [0.0, 1.95, 13.18], [-1.95, 3.9, 13.18], [0.0, 0.0, 13.21], [1.95, 1.95, 14.98], [0.0, 0.0, 15.17], [1.95, 1.95, 17.46], [0.0, 0.0, 17.64], [1.95, 1.95, 19.41], [1.95, 3.9, 19.44], [-0.0, 5.84, 19.44], [0.0, 0.01, 21.39], [1.9, 1.96, 21.37], [-1.93, 3.88, 23.34], [-0.02, 1.91, 23.44], [-1.94, 5.83, 23.43], [-3.84, 3.84, 25.13], [-1.76, 5.88, 25.24], [-0.0, 3.89, 7.33], [-1.94, 1.95, 7.53], [0.01, 3.9, 9.24], [-0.0, 1.95, 9.28], [-1.95, 3.89, 9.28], [-1.94, 1.95, 11.26], [-0.0, 3.89, 11.24], [0.0, 5.84, 13.18], [1.95, 3.9, 13.18], [0.0, 3.9, 13.21], [1.95, 5.84, 14.98], [0.0, 3.9, 15.17], [1.95, 5.84, 17.46], [0.0, 3.9, 17.64], [1.95, 5.84, 19.41], [-1.95, 3.9, 19.44], [-0.0, 1.95, 19.44], [-0.01, 3.88, 21.4], [-1.89, 1.94, 21.4], [1.91, 3.92, 23.37], [0.02, 5.86, 23.21], [1.91, 5.82, 23.3], [-0.08, 3.8, 25.19], [1.72, 5.96, 25.47], [0.26, 3.68, 46.43], [-0.14, 5.13, 45.77], [-0.76, 6.71, 45.83], [1.18, 2.63, 45.18], [-2.04, 3.27, 44.14], [0.25, 5.32, 44.02], [0.02, 7.29, 44.1], [2.07, 5.42, 43.73], [2.09, 3.53, 43.68], [0.01, 1.39, 43.99], [-0.92, 4.26, 42.9], [2.22, 5.32, 41.91], [0.06, 7.41, 42.0], [0.18, 1.44, 41.8], [2.1, 3.4, 41.82], [-1.87, 5.42, 41.68], [0.23, 3.31, 41.67], [1.08, 6.35, 40.77], [2.02, 3.31, 39.89], [0.24, 1.52, 39.89], [0.16, 3.39, 39.73], [-1.79, 5.34, 39.73], [-1.71, 3.47, 39.58], [0.07, 5.26, 39.58], [3.08, 4.37, 38.69], [-1.71, 5.26, 37.8], [0.08, 3.48, 37.8], [0.16, 5.34, 37.64], [-1.79, 3.39, 37.65], [2.03, 5.42, 37.49], [0.24, 7.21, 37.49], [1.13, 2.42, 36.6], [-1.87, 3.31, 35.71], [0.24, 5.42, 35.71], [0.16, 7.29, 35.56], [2.1, 5.34, 35.56], [2.19, 3.47, 35.41], [0.07, 1.37, 35.4], [-0.82, 4.37, 34.51], [2.18, 5.26, 33.62], [0.08, 7.37, 33.62], [0.16, 1.45, 33.47], [2.1, 3.39, 33.47], [-1.87, 5.42, 33.32], [0.24, 3.31, 33.32], [1.08, 6.27, 32.44], [2.03, 3.32, 31.51], [0.23, 1.51, 31.53], [0.15, 3.38, 31.4], [-1.79, 5.37, 31.39], [-1.76, 3.5, 31.31], [0.05, 5.24, 31.2], [3.12, 4.33, 30.23], [-1.73, 5.18, 29.28], [0.02, 3.36, 29.57], [0.16, 5.2, 29.17], [-1.89, 3.35, 29.51], [2.07, 5.49, 29.06], [0.25, 7.05, 29.09], [0.99, 2.44, 28.13], [0.64, 4.38, 27.42], [2.07, 5.36, 27.13], [-0.12, 1.44, 26.98]], "relaxed_positions_A": [[3.89, 3.89, 7.33], [-1.94, 5.85, 7.53], [-3.89, 3.9, 9.24], [-0.0, 5.84, 9.28], [1.95, 3.89, 9.28], [-1.94, 5.85, 11.26], [3.89, 3.89, 11.24], [0.0, 1.95, 13.18], [-1.95, 3.9, 13.18], [0.0, 0.0, 13.21], [1.95, 1.95, 14.98], [0.0, 0.0, 15.17], [1.95, 1.95, 17.46], [0.0, 0.0, 17.64], [1.95, 1.95, 19.41], [1.95, 3.9, 19.44], [0.0, 5.84, 19.44], [-0.0, 0.01, 21.39], [1.9, 1.97, 21.37], [-1.94, 3.88, 23.34], [-0.02, 1.92, 23.43], [-1.94, 5.83, 23.43], [-3.84, 3.84, 25.12], [-1.77, 5.89, 25.24], [-0.0, 3.89, 7.33], [-1.94, 1.95, 7.53], [0.01, 3.9, 9.24], [-0.0, 1.95, 9.28], [-1.95, 3.89, 9.28], [-1.94, 1.95, 11.26], [-0.0, 3.89, 11.24], [0.0, 5.84, 13.18], [1.95, 3.9, 13.18], [0.0, 3.9, 13.21], [1.95, 5.84, 14.98], [0.0, 3.9, 15.17], [1.95, 5.84, 17.46], [0.0, 3.9, 17.64], [1.95, 5.84, 19.41], [-1.95, 3.9, 19.44], [0.0, 1.95, 19.44], [-0.01, 3.88, 21.4], [-1.89, 1.94, 21.4], [1.91, 3.92, 23.37], [0.01, 5.85, 23.22], [1.92, 5.82, 23.29], [-0.08, 3.82, 25.18], [1.72, 5.96, 25.48], [0.26, 3.67, 46.46], [-0.14, 5.11, 45.8], [-0.75, 6.69, 45.86], [1.18, 2.61, 45.21], [-2.03, 3.25, 44.17], [0.26, 5.3, 44.05], [0.03, 7.27, 44.13], [2.08, 5.4, 43.76], [2.1, 3.51, 43.7], [0.02, 1.37, 44.02], [-0.91, 4.24, 42.93], [2.23, 5.3, 41.94], [0.07, 7.39, 42.03], [0.19, 1.42, 41.83], [2.11, 3.38, 41.85], [-1.86, 5.4, 41.71], [0.24, 3.3, 41.69], [1.09, 6.33, 40.8], [2.03, 3.3, 39.92], [0.25, 1.51, 39.91], [0.16, 3.38, 39.76], [-1.78, 5.32, 39.76], [-1.7, 3.45, 39.61], [0.08, 5.25, 39.61], [3.09, 4.35, 38.72], [-1.7, 5.24, 37.83], [0.09, 3.46, 37.83], [0.17, 5.32, 37.67], [-1.78, 3.38, 37.67], [2.04, 5.41, 37.52], [0.24, 7.19, 37.52], [1.14, 2.4, 36.63], [-1.86, 3.3, 35.74], [0.25, 5.4, 35.74], [0.16, 7.27, 35.59], [2.11, 5.32, 35.59], [2.19, 3.45, 35.43], [0.08, 1.35, 35.43], [-0.81, 4.35, 34.54], [2.19, 5.24, 33.65], [0.09, 7.35, 33.65], [0.17, 1.43, 33.5], [2.11, 3.38, 33.5], [-1.86, 5.41, 33.34], [0.24, 3.29, 33.34], [1.09, 6.25, 32.46], [2.04, 3.3, 31.53], [0.24, 1.49, 31.55], [0.16, 3.36, 31.42], [-1.78, 5.35, 31.41], [-1.75, 3.48, 31.33], [0.06, 5.22, 31.22], [3.13, 4.31, 30.24], [-1.73, 5.16, 29.3], [0.03, 3.34, 29.58], [0.16, 5.18, 29.19], [-1.89, 3.33, 29.53], [2.07, 5.47, 29.07], [0.26, 7.03, 29.1], [0.99, 2.42, 28.13], [0.64, 4.37, 27.42], [2.07, 5.35, 27.14], [-0.13, 1.42, 26.99]], "largest_force_eV_per_A": 0.074}, "notes_on_the_results": {"warnings": ["MgAl₂O₄'s bare levels, and so the dipole, are those of its partly filled plane, and may be far from a real surface's. So may the line-up, where the crystals hardly bond.", "Alone, the slab of MgAl₂O₄ has rearranged, moving an atom of O by 2.7 Å. Its bare levels are that slab's, and the work is measured against it.", "The joined cell is the search's own, and wasn't started again from the lower bare film, so it may not be the lowest. A lower one would have a higher work, and could have another line-up and dipole.", "The comparison with measurements had each search's own bare slabs and joined cell, so it doesn't test a work that is found this way."], "why_null": "Values of valence_offset_eV, conduction_offset_eV, work_of_separation_J_per_m2, shortest_distance_across_A, interface_dipole_eV, alignment and bonding that aren't known to be sound are left out."}, "run_times": ["structure search with the learned potential PET-MAD and D3 (111 atoms): 253 s on 16 vCPUs (AMD EPYC).", "r²SCAN+rVV10 potentials and edges of a bulk crystal in our DFT code, 2 runs (12 to 14 atoms): 4 to 9 s each on 16 vCPUs (AMD EPYC).", "HSE06 band edges of a bulk crystal in our DFT code, 2 runs (12 to 14 atoms): 11 to 14 s each on 16 vCPUs (AMD EPYC, Intel Xeon).", "r²SCAN+rVV10 relaxation of a slab in our DFT code, 3 runs (48 to 111 atoms): 65 to 240 s each on 16 vCPUs (Intel Xeon).", "r²SCAN+rVV10 single point of a slab in our DFT code, 3 runs (48 to 111 atoms): 34 to 131 s each on 16 vCPUs (Intel Xeon).", "r²SCAN+rVV10 relaxation of the film that starts from the table's slab in our DFT code (63 atoms): 80 s on 16 vCPUs (Intel Xeon).", "r²SCAN+rVV10 single point of the film that starts from the table's slab in our DFT code (63 atoms): 31 s on 16 vCPUs (Intel Xeon).", "HSE06 band edges of Sr₃Ti₂O₇, at listed points and over the zone, in our DFT code (12 atoms): 17 s on 16 vCPUs (AMD EPYC).", "HSE06 band edges of MgAl₂O₄, at listed points and over the zone, in our DFT code (14 atoms): 17 s on 16 vCPUs (AMD EPYC)."]}